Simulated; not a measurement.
{"material": "Ia-3d Gd₃Ga₅O₁₂(110) on I4/mmm La₂O₂Te(103)", "family": "junctions of semiconductors and insulators", "design": {"substrate": "La2O2Te", "film": "Gd3Ga5O12", "fit": 1}, "method": "One abrupt interface between two stoichiometric slabs in vacuum, at 0 K, with the film strained to the substrate. Indices are on the axes of each space group's standard setting. Each crystal was relaxed beforehand in r²SCAN+rVV10 in VASP. The learned potential PET-MAD ranked its faces and endings, and with D3 chose the arrangement, and but for magnetic metals and some other magnets set the film's thinning and inner displacements and each slab's far face, which DFT holds as they are. r²SCAN+rVV10 in our DFT code (PAW, 480 eV, dipole correction) relaxed up to 6 Å on each side of the interface, and the same atoms of each slab alone, for up to three pairs of endings. The values are those of the pair with the highest work of separation less the cost of its two cuts, which is the potential's less what the bare slabs gain in DFT. Band edges are those of the unstrained bulk crystals in HSE06, plus any spin–orbit shift from r²SCAN in VASP, lined up by the atoms' potentials in each slab's middle, and followed to the interface along any field there.", "check_against_measurements": {"summary": "The valence offsets were compared with published measurements on 103 pairs, whatever face was measured, and the conduction offsets on 40, many of them derived from measured gaps. They were 0.91 and 0.93 eV off (root mean square). Half of the valence offsets were within 0.38 eV, but 19 missed by over 1 eV, and the worst by 3.9 eV. Sorted afterwards, those with a face that is said to be made neutral by a partly filled plane, or with a warning of a field, did no better than predicting no change, and those with a gap of over 6 eV were about 1.2 eV off. The work and the dipole are unchecked. About a fifth of the library was added after this comparison: most of its magnets, ordered alloys and semimetals, every crystal of over 24 atoms, and those with Pr, Nd or a noble gas.", "properties": {"valence offset": {"bar": "missed, with a mean error in a change of 0.92 eV, against a bar of 0.35 and 1.76 for predicting no change", "least_change_taken_as_resolved": "0.95 eV"}, "conduction offset": {"bar": "missed, with a mean error in a change of 0.70 eV, against a bar of 0.35 and 1.42 for predicting no change", "least_change_taken_as_resolved": "0.95 eV"}}}, "known_limit": "Where our DFT code holds a lanthanide's 4f shell in the core, it uses pslibrary's PAW files with an added f projector. That projector was set by agreement with VASP, so a repeat in VASP isn't wholly independent. Our DFT code often warns that a k-mesh, which is shifted off Γ, lacks the crystal's symmetry. For 107 bulk crystals with that warning, the HSE06 gaps were within 0.1 eV of VASP's. Its effect on the slabs is untested.", "warnings": ["The 4f electrons of Gd are held in the core, as for a trivalent atom, by pslibrary's PAW files with an added f projector that was set by agreement with VASP.", "Only those faces of Gd₃Ga₅O₁₂ that have small cells were tried, so it may have one of lower energy.", "Nothing tests how far the two crystals would react in time, or whether this interface could be grown. Other faces, endings or oxygen contents can give very different values."], "caution": "Some of these results are doubtful; see the notes after them.", "substrate": {"formula": "La2O2Te", "space_group": "I4/mmm", "lattice_lengths_A": [4.113, 4.113, 13.07], "face": "(103)", "cells_in_the_ending": 1, "outer_planes_before_relaxing": "O, La₂Te at 0.7 Å, O at 1.5 Å, O at 3.0 Å", "on_the_relaxed_bare_face": "each element's outermost atom lies at a depth of 0.0 Å for O, 0.7 Å for Te and 0.7 Å for La", "hse06_gap_eV": 2.62, "r2scan_rvv10_gap_without_spin_orbit_coupling_eV": 2.46, "spin_orbit_coupling_included": true, "bare_ionisation_energy_eV": 4.29, "bare_electron_affinity_eV": 1.67}, "film": {"formula": "Gd3Ga5O12", "space_group": "Ia-3d", "lattice_lengths_A": [12.321, 12.321, 12.321], "face": "(110)", "cells_in_the_ending": 1, "outer_planes_before_relaxing": "O, GdGa at 0.4 Å, O₃ at 0.9 Å, Gd₂Ga₂O₄ at 1.6 Å (the cut goes through a plane of O₄, and leaves it partly filled, with O)", "on_the_relaxed_bare_face": "each element's outermost atom lies at a depth of 0.0 Å for O, 0.7 Å for Ga and 0.7 Å for Gd", "note": "The lattice lengths are the unstrained crystal's, and the bare levels the strained film's.", "hse06_gap_eV": 5.2, "r2scan_rvv10_gap_without_spin_orbit_coupling_eV": 4.09, "spin_orbit_coupling_included": true, "bare_ionisation_energy_eV": 6.74, "bare_electron_affinity_eV": 1.54}, "fit": "1 cell of Gd₃Ga₅O₁₂(110) on 3 of La₂O₂Te(103), with [1-11] along [3-3-1], in 110.9 Å² and 305 atoms; the film is strained by +3.2% and +0.1% in the plane and −0.9% along its normal", "values": {"valence_offset_eV": -2.78, "conduction_offset_eV": -0.2, "work_of_separation_J_per_m2": 1.35, "shortest_distance_across_A": 1.9, "interface_dipole_eV": -0.33, "alignment": "staggered (type II), with the lower conduction edge in Gd₃Ga₅O₁₂ and the higher valence edge in La₂O₂Te"}, "standard_errors": {}, "definitions": {"valence_offset_eV": "The film's valence edge less the substrate's.", "conduction_offset_eV": "The film's conduction edge less the substrate's.", "work_of_separation_J_per_m2": "The energy to part the interface into two relaxed slabs, with the film still strained.", "shortest_distance_across_A": "The shortest distance between an atom of the substrate and one of the film.", "interface_dipole_eV": "How far joining raises the film's levels against the substrate's, from where a common vacuum level puts them."}, "search": ["the learned potential PET-MAD, with D3's dispersion, relaxed 32 placings, and has a work of separation of 1.39 J/m² for this one", "La₂O₂Te ends, before relaxing and in one cell of its face, in O, La₂Te at 0.7 Å, O at 1.5 Å, O at 3.0 Å", "Gd₃Ga₅O₁₂ ends, before relaxing and in one cell of its face, in O, GdGa at 0.4 Å, O₃ at 0.9 Å, Gd₂Ga₂O₄ at 1.6 Å (the cut goes through a plane of O₄, and leaves it partly filled, with O)", "the potential has no spin, and was given Y in place of Gd"], "other_endings": [], "bonding": "shortest distance across 1.90 Å (Ga–O, the film's atom first); contacts within 1.17 times their covalent radii and 0.7 Å of both atoms' shortest: Ga–O 0.9 per nm² at 1.90 Å, Gd–O 1.8 per nm² at 2.33–2.51 Å, O–La 6.3 per nm² at 2.41–3.19 Å, Ga–Te 0.9 per nm² at 2.50 Å, Gd–Te 0.9 per nm² at 2.99 Å", "structure": {"cell_A": [[-6.17, -8.987, 0.0], [6.17, -8.987, 0.0], [0.0, 0.0, 56.0]], "symbols": "O La Te La O O La Te La O O La Te La O O La Te La O O La Te La O O La Te La O O La Te La O O La Te La O O La Te La O O La Te La O O La Te La O O La Te La O O La Te La O O La Te La O O La Te La O O La Te La O O La Te La O O La Te La O O La Te La O O La Te La O O La Te La O O Gd Ga O O O Gd Gd Ga Ga O O O O O O O O Ga Ga Ga Ga O O O O O O O O Gd Gd Ga Ga O O O O Gd Gd Ga Ga O O O O Gd Gd Ga Ga O O O O O O O O Ga Ga Ga Ga O O O O O O O O Gd Gd Ga Ga O O O O Gd Gd Ga Ga O O O O Gd Gd Ga Ga O O O O O O O O Ga Ga Ga Ga O O O O O O O O Gd Gd Ga Ga O O O O Gd Gd Ga Ga O O O O Gd Gd Ga Ga O O O O O O O O Ga Ga Ga Ga O O O O O O O O Gd Gd Ga Ga O O O O Gd Gd Ga Ga O O O O Gd Gd Ga Ga O O O O O O O O Ga Ga Ga Ga O O O O O O O O Gd Gd Ga Ga O O O Gd Ga O", "substrate_atoms": 105, "positions_from_the_learned_potential_A": [[0.0, -4.94, 6.91], [-0.0, -7.22, 7.58], [-0.01, -1.06, 7.58], [-2.06, -4.08, 7.61], [-2.06, -6.32, 8.33], [0.0, -7.66, 9.84], [4.11, -9.98, 10.45], [0.0, -3.89, 10.52], [-2.06, -6.81, 10.68], [-0.0, -0.09, 11.3], [4.11, -10.47, 12.78], [-2.06, -3.76, 13.46], [0.0, -6.68, 13.53], [0.0, -0.61, 13.6], [0.0, -2.89, 14.28], [-2.06, -4.3, 15.77], [-2.06, -6.59, 16.45], [4.11, -9.5, 16.52], [0.0, -3.44, 16.59], [0.0, -5.72, 17.27], [-2.06, -7.13, 18.76], [-0.0, -0.42, 19.44], [-2.06, -3.34, 19.51], [0.0, -6.26, 19.59], [-0.0, -8.54, 20.26], [-0.04, -0.93, 21.74], [-0.09, -3.2, 22.43], [-2.07, -6.13, 22.58], [4.03, -9.08, 22.56], [4.06, -11.35, 23.35], [0.01, -3.67, 24.77], [0.22, -5.9, 25.59], [-1.91, -8.98, 25.39], [4.17, -11.86, 25.82], [-1.89, -5.34, 26.28], [-2.06, -13.93, 6.91], [4.11, -7.22, 7.58], [-2.06, -10.05, 7.58], [2.05, -4.08, 7.61], [2.06, -6.32, 8.33], [4.11, -7.66, 9.84], [-4.12, -9.98, 10.45], [-2.06, -12.88, 10.52], [2.06, -6.81, 10.68], [-2.06, -9.07, 11.3], [-4.11, -10.47, 12.78], [2.06, -3.76, 13.46], [4.11, -6.68, 13.53], [-2.06, -9.6, 13.6], [-2.06, -11.88, 14.28], [2.06, -4.3, 15.77], [2.06, -6.59, 16.45], [-4.11, -9.5, 16.52], [-2.06, -12.42, 16.59], [-2.06, -14.7, 17.27], [2.06, -7.13, 18.76], [-2.06, -9.41, 19.44], [2.06, -3.34, 19.51], [4.11, -6.26, 19.59], [4.11, -8.54, 20.26], [-2.0, -9.92, 21.74], [-1.95, -12.2, 22.36], [2.06, -6.08, 22.51], [-4.09, -9.02, 22.51], [-4.09, -11.33, 23.01], [-1.95, -12.73, 24.67], [3.92, -5.98, 25.44], [2.04, -8.92, 25.47], [-4.05, -11.63, 25.27], [2.21, -4.69, 26.26], [2.06, -13.93, 6.91], [-4.12, -7.22, 7.58], [2.05, -10.05, 7.58], [-0.01, -13.07, 7.61], [-0.0, -15.3, 8.33], [-4.11, -7.66, 9.84], [-0.0, -9.98, 10.45], [2.06, -12.88, 10.52], [-0.0, -15.8, 10.68], [2.06, -9.07, 11.3], [0.0, -10.47, 12.78], [-0.0, -12.75, 13.46], [-4.11, -6.68, 13.53], [2.06, -9.6, 13.6], [2.06, -11.88, 14.28], [0.0, -13.29, 15.77], [-0.0, -15.57, 16.45], [-0.0, -9.5, 16.52], [2.06, -12.42, 16.59], [2.06, -14.7, 17.27], [-0.0, -16.12, 18.76], [2.06, -9.41, 19.44], [0.0, -12.33, 19.51], [-4.11, -6.26, 19.59], [-4.11, -8.54, 20.26], [2.04, -9.99, 21.73], [2.06, -12.25, 22.62], [0.01, -15.1, 22.55], [0.05, -9.04, 22.6], [0.05, -11.33, 23.36], [2.0, -12.81, 25.13], [-4.13, -6.09, 25.9], [6.04, -8.82, 25.06], [-0.07, -11.89, 25.72], [-0.27, -14.4, 26.54], [-1.69, -15.17, 49.09], [0.29, -4.52, 48.47], [-2.27, -13.69, 48.4], [-2.02, -11.96, 48.35], [2.46, -7.96, 48.09], [4.13, -10.18, 48.15], [4.77, -7.96, 47.87], [1.93, -10.0, 47.62], [-1.08, -8.05, 47.49], [-4.39, -10.02, 47.51], [-4.94, -8.38, 47.86], [-0.47, -9.65, 47.8], [-1.42, -4.13, 47.43], [2.18, -4.98, 47.54], [-0.07, -6.54, 47.52], [0.74, -2.53, 47.57], [0.66, -11.86, 46.95], [0.02, -15.32, 46.82], [-4.45, -6.99, 46.55], [-1.35, -2.28, 46.75], [1.93, -6.84, 46.69], [-1.15, -11.28, 46.83], [-3.1, -10.47, 46.33], [-2.51, -7.49, 46.54], [3.74, -7.09, 45.92], [3.06, -11.1, 45.88], [5.33, -9.56, 45.86], [1.5, -8.64, 45.79], [2.45, -14.26, 45.67], [-1.86, -13.0, 45.66], [-1.31, -5.6, 45.65], [1.93, -3.46, 45.59], [-1.18, -14.75, 45.59], [1.8, -12.48, 45.68], [1.19, -5.73, 45.22], [-0.48, -3.43, 45.17], [-0.89, -10.47, 44.93], [-4.61, -7.81, 44.84], [3.42, -9.1, 44.53], [-2.74, -9.13, 44.43], [0.29, -9.11, 44.49], [-5.84, -9.16, 44.5], [-0.9, -7.72, 44.16], [-4.64, -10.52, 44.11], [1.19, -12.47, 43.91], [-0.51, -14.72, 43.86], [-1.19, -12.48, 43.49], [1.87, -14.68, 43.43], [-1.22, -3.46, 43.48], [1.88, -5.74, 43.49], [2.54, -3.97, 43.45], [-1.89, -5.23, 43.46], [5.29, -8.69, 43.2], [1.54, -9.5, 43.2], [3.73, -11.1, 43.1], [3.1, -7.1, 43.1], [-3.08, -7.58, 42.62], [-2.43, -10.62, 42.62], [-4.3, -11.35, 42.38], [-1.21, -15.84, 42.38], [-1.21, -6.85, 42.38], [1.87, -11.35, 42.38], [0.65, -6.13, 42.15], [0.01, -3.09, 42.15], [0.02, -11.59, 41.66], [0.64, -15.59, 41.66], [-1.55, -14.0, 41.57], [2.21, -13.19, 41.57], [-4.96, -9.75, 41.34], [-0.55, -8.45, 41.34], [4.96, -10.22, 41.31], [1.87, -7.98, 41.31], [-1.19, -10.21, 41.31], [-4.32, -7.99, 41.31], [2.53, -10.22, 40.86], [4.31, -7.98, 40.87], [-1.55, -5.96, 40.62], [2.21, -3.25, 40.63], [0.33, -13.59, 40.23], [0.33, -4.61, 40.23], [-2.75, -4.6, 40.22], [-2.76, -13.6, 40.22], [-1.54, -3.23, 39.83], [2.21, -5.99, 39.83], [-3.61, -7.98, 39.6], [-1.9, -10.22, 39.6], [-1.22, -7.98, 39.14], [-4.29, -10.22, 39.14], [4.97, -7.99, 39.14], [1.86, -10.21, 39.14], [1.21, -8.46, 39.1], [5.62, -9.74, 39.1], [-1.53, -13.17, 38.89], [2.19, -14.02, 38.89], [0.01, -15.62, 38.78], [0.65, -11.57, 38.78], [0.64, -3.06, 38.3], [0.02, -6.16, 38.3], [1.87, -6.85, 38.07], [-1.21, -11.35, 38.07], [-4.3, -6.85, 38.07], [-1.21, -2.36, 38.07], [3.1, -10.65, 37.83], [3.73, -7.55, 37.83], [-2.44, -7.07, 37.35], [-3.07, -11.12, 37.35], [-0.9, -9.52, 37.25], [-4.61, -8.68, 37.25], [2.53, -5.25, 37.03], [-1.87, -3.96, 37.04], [-1.21, -14.71, 36.99], [1.87, -12.48, 37.0], [-1.22, -5.71, 37.0], [1.88, -3.5, 37.0], [1.18, -14.72, 36.54], [-0.52, -12.47, 36.54], [-0.88, -1.49, 36.3], [1.54, -7.72, 36.3], [-2.75, -9.1, 35.9], [3.41, -9.1, 35.9], [-5.84, -9.11, 35.92], [0.34, -9.09, 35.91], [5.29, -7.74, 35.51], [1.53, -10.46, 35.51], [1.22, -3.49, 35.27], [-0.56, -5.72, 35.27], [-1.22, -3.49, 34.82], [1.87, -5.73, 34.82], [-1.24, -12.48, 34.83], [1.89, -14.71, 34.83], [2.54, -12.95, 34.8], [-1.88, -14.24, 34.79], [-0.88, -8.69, 34.57], [-4.63, -9.5, 34.57], [-2.44, -11.1, 34.47], [-3.07, -7.1, 34.47], [3.09, -7.58, 33.99], [3.74, -10.62, 33.99], [1.87, -11.35, 33.75], [-1.21, -6.85, 33.75], [-1.21, -15.84, 33.75], [-4.3, -11.35, 33.75], [0.65, -15.12, 33.51], [0.01, -12.07, 33.51], [0.02, -2.61, 33.03], [0.64, -6.6, 33.03], [-1.55, -5.01, 32.93], [2.21, -4.2, 32.94], [1.18, -9.69, 32.55], [5.64, -8.47, 32.61], [-1.22, -10.17, 32.69], [-4.28, -8.0, 32.66], [4.93, -10.21, 32.63], [1.89, -7.95, 32.63], [-3.65, -10.26, 32.28], [-1.78, -7.99, 32.17], [-1.56, -15.03, 32.0], [2.18, -12.34, 32.16], [0.32, -4.54, 31.73], [0.33, -13.6, 31.76], [-2.8, -13.74, 31.62], [-2.81, -4.68, 31.69], [-1.58, -12.39, 31.35], [-3.99, -6.04, 31.21], [2.68, -7.81, 30.94], [4.13, -10.17, 30.95], [4.86, -7.89, 30.44], [1.69, -9.92, 30.3], [-0.94, -7.82, 30.44], [-4.47, -10.39, 30.65], [-4.81, -8.56, 30.43], [-0.85, -9.87, 30.37], [-2.29, -3.92, 30.07], [2.13, -5.01, 30.24], [-0.57, -6.0, 30.47], [0.4, -2.66, 30.24], [0.69, -12.09, 29.91], [-0.0, -15.09, 29.65], [-4.35, -6.84, 29.45], [-1.41, -2.13, 29.36], [1.87, -6.68, 29.23], [-1.27, -11.59, 29.72], [-3.17, -11.05, 29.48], [-2.37, -7.48, 29.2], [3.67, -6.56, 28.47], [2.89, -11.0, 28.52], [5.26, -9.37, 28.73], [0.7, -8.15, 29.39], [2.3, -14.25, 28.26], [-1.42, -12.53, 28.11], [-1.48, -5.43, 28.56], [1.5, -3.66, 28.42], [-1.03, -14.37, 28.29], [2.22, -12.62, 29.06], [0.66, -5.77, 27.98], [-0.75, -3.28, 27.92], [-4.56, -7.83, 27.77], [-2.88, -9.3, 28.18], [-5.82, -9.19, 27.48], [-4.57, -10.59, 27.37]], "relaxed_positions_A": [[0.0, -4.94, 6.91], [-0.0, -7.22, 7.58], [-0.01, -1.06, 7.58], [-2.06, -4.08, 7.61], [-2.06, -6.32, 8.33], [0.0, -7.66, 9.84], [4.11, -9.98, 10.45], [0.0, -3.89, 10.52], [-2.06, -6.81, 10.68], [-0.0, -0.09, 11.3], [4.11, -10.47, 12.78], [-2.06, -3.76, 13.46], [0.0, -6.68, 13.53], [0.0, -0.61, 13.6], [0.0, -2.89, 14.28], [-2.06, -4.3, 15.77], [-2.06, -6.59, 16.45], [4.11, -9.5, 16.52], [0.0, -3.44, 16.59], [0.0, -5.72, 17.27], [-2.06, -7.13, 18.76], [0.0, -0.42, 19.44], [-2.06, -3.34, 19.51], [0.0, -6.26, 19.59], [0.0, -8.54, 20.26], [-0.03, -0.97, 21.75], [-0.07, -3.25, 22.43], [-2.06, -6.17, 22.57], [4.05, -9.11, 22.56], [4.07, -11.4, 23.36], [0.02, -3.73, 24.8], [0.24, -5.96, 25.64], [-1.92, -8.99, 25.39], [4.18, -11.91, 25.82], [-1.9, -5.38, 26.33], [-2.06, -13.93, 6.91], [4.11, -7.22, 7.58], [-2.06, -10.05, 7.58], [2.05, -4.08, 7.61], [2.06, -6.32, 8.33], [4.11, -7.66, 9.84], [-4.12, -9.98, 10.45], [-2.06, -12.88, 10.52], [2.06, -6.81, 10.68], [-2.06, -9.07, 11.3], [-4.11, -10.47, 12.78], [2.06, -3.76, 13.46], [4.11, -6.68, 13.53], [-2.06, -9.6, 13.6], [-2.06, -11.88, 14.28], [2.06, -4.3, 15.77], [2.06, -6.59, 16.45], [-4.11, -9.5, 16.52], [-2.06, -12.42, 16.59], [-2.06, -14.7, 17.27], [2.06, -7.13, 18.76], [-2.06, -9.41, 19.44], [2.06, -3.34, 19.51], [4.11, -6.26, 19.59], [4.11, -8.54, 20.26], [-2.0, -9.94, 21.75], [-1.97, -12.23, 22.35], [2.06, -6.12, 22.53], [-4.09, -9.04, 22.51], [-4.09, -11.35, 23.05], [-1.95, -12.76, 24.68], [3.96, -6.02, 25.41], [2.06, -8.97, 25.47], [-4.05, -11.68, 25.3], [2.23, -4.76, 26.29], [2.06, -13.93, 6.91], [-4.12, -7.22, 7.58], [2.05, -10.05, 7.58], [-0.01, -13.07, 7.61], [-0.0, -15.3, 8.33], [-4.11, -7.66, 9.84], [-0.0, -9.98, 10.45], [2.06, -12.88, 10.52], [-0.0, -15.8, 10.68], [2.06, -9.07, 11.3], [0.0, -10.47, 12.78], [0.0, -12.75, 13.46], [-4.11, -6.68, 13.53], [2.06, -9.6, 13.6], [2.06, -11.88, 14.28], [0.0, -13.29, 15.77], [0.0, -15.57, 16.45], [0.0, -9.5, 16.52], [2.06, -12.42, 16.59], [2.06, -14.7, 17.27], [0.0, -16.12, 18.76], [2.06, -9.41, 19.44], [0.0, -12.33, 19.51], [-4.11, -6.26, 19.59], [-4.11, -8.54, 20.26], [2.05, -10.02, 21.74], [2.08, -12.28, 22.6], [-0.0, -15.11, 22.54], [0.05, -9.06, 22.6], [0.06, -11.38, 23.36], [2.0, -12.84, 25.16], [-4.12, -6.11, 25.99], [6.06, -8.83, 25.1], [-0.05, -11.89, 25.65], [-0.3, -14.4, 26.63], [-1.71, -15.18, 49.2], [0.26, -4.53, 48.58], [-2.29, -13.71, 48.51], [-2.04, -11.97, 48.46], [2.44, -7.97, 48.19], [4.11, -10.2, 48.26], [4.74, -7.97, 47.98], [1.91, -10.01, 47.73], [-1.11, -8.06, 47.6], [-4.41, -10.03, 47.62], [-4.96, -8.4, 47.97], [-0.49, -9.66, 47.9], [-1.45, -4.14, 47.54], [2.16, -4.99, 47.65], [-0.09, -6.55, 47.63], [0.72, -2.54, 47.68], [0.64, -11.87, 47.06], [0.0, -15.34, 46.93], [-4.47, -7.0, 46.66], [-1.37, -2.29, 46.86], [1.91, -6.85, 46.8], [-1.17, -11.29, 46.94], [-3.12, -10.48, 46.44], [-2.53, -7.5, 46.65], [3.72, -7.1, 46.03], [3.04, -11.11, 45.98], [5.31, -9.57, 45.96], [1.48, -8.65, 45.9], [2.43, -14.27, 45.78], [-1.88, -13.01, 45.77], [-1.33, -5.61, 45.76], [1.91, -3.47, 45.7], [-1.2, -14.77, 45.69], [1.78, -12.49, 45.79], [1.17, -5.74, 45.32], [-0.51, -3.44, 45.28], [-0.92, -10.49, 45.04], [-4.63, -7.82, 44.95], [3.4, -9.11, 44.64], [-2.76, -9.14, 44.54], [0.27, -9.12, 44.6], [-5.86, -9.18, 44.61], [-0.92, -7.73, 44.27], [-4.66, -10.53, 44.22], [1.17, -12.48, 44.01], [-0.53, -14.73, 43.97], [-1.22, -12.49, 43.6], [1.85, -14.69, 43.54], [-1.24, -3.48, 43.59], [1.86, -5.75, 43.6], [2.52, -3.99, 43.56], [-1.91, -5.24, 43.57], [5.27, -8.7, 43.31], [1.51, -9.52, 43.31], [3.71, -11.11, 43.21], [3.08, -7.11, 43.21], [-3.1, -7.59, 42.73], [-2.45, -10.63, 42.73], [-4.32, -11.36, 42.49], [-1.23, -15.85, 42.49], [-1.23, -6.87, 42.49], [1.85, -11.36, 42.49], [0.63, -6.14, 42.26], [-0.02, -3.1, 42.26], [-0.01, -11.6, 41.77], [0.62, -15.6, 41.77], [-1.57, -14.01, 41.68], [2.19, -13.2, 41.68], [-4.98, -9.76, 41.45], [-0.57, -8.46, 41.45], [4.94, -10.23, 41.42], [1.85, -7.99, 41.42], [-1.21, -10.22, 41.42], [-4.34, -8.0, 41.42], [2.5, -10.23, 40.97], [4.28, -8.0, 40.97], [-1.57, -5.97, 40.73], [2.19, -3.27, 40.74], [0.31, -13.6, 40.34], [0.31, -4.62, 40.34], [-2.77, -4.61, 40.33], [-2.78, -13.61, 40.33], [-1.57, -3.24, 39.94], [2.18, -6.0, 39.94], [-3.63, -7.99, 39.7], [-1.93, -10.23, 39.7], [-1.24, -7.99, 39.25], [-4.32, -10.23, 39.25], [4.95, -8.0, 39.25], [1.84, -10.22, 39.24], [1.19, -8.47, 39.21], [5.6, -9.75, 39.21], [-1.55, -13.18, 39.0], [2.16, -14.03, 39.0], [-0.01, -15.63, 38.89], [0.63, -11.58, 38.89], [0.62, -3.07, 38.41], [-0.0, -6.17, 38.41], [1.85, -6.86, 38.18], [-1.23, -11.36, 38.17], [-4.32, -6.87, 38.18], [-1.23, -2.37, 38.18], [3.08, -10.66, 37.94], [3.7, -7.56, 37.94], [-2.46, -7.09, 37.46], [-3.1, -11.14, 37.46], [-0.92, -9.53, 37.36], [-4.63, -8.69, 37.36], [2.51, -5.26, 37.14], [-1.89, -3.98, 37.14], [-1.23, -14.73, 37.1], [1.85, -12.49, 37.1], [-1.24, -5.73, 37.11], [1.86, -3.51, 37.11], [1.16, -14.73, 36.65], [-0.55, -12.48, 36.65], [-0.9, -1.5, 36.41], [1.52, -7.73, 36.41], [-2.78, -9.11, 36.01], [3.39, -9.11, 36.01], [-5.87, -9.12, 36.02], [0.31, -9.11, 36.02], [5.27, -7.76, 35.62], [1.51, -10.47, 35.62], [1.2, -3.5, 35.38], [-0.58, -5.73, 35.38], [-1.24, -3.5, 34.93], [1.85, -5.74, 34.93], [-1.26, -12.49, 34.94], [1.87, -14.72, 34.94], [2.52, -12.96, 34.91], [-1.9, -14.25, 34.9], [-0.9, -8.7, 34.68], [-4.65, -9.52, 34.67], [-2.46, -11.11, 34.58], [-3.09, -7.11, 34.58], [3.07, -7.59, 34.09], [3.72, -10.63, 34.1], [1.85, -11.36, 33.86], [-1.23, -6.86, 33.86], [-1.23, -15.85, 33.86], [-4.32, -11.36, 33.86], [0.63, -15.13, 33.62], [-0.02, -12.08, 33.62], [-0.01, -2.62, 33.14], [0.62, -6.62, 33.14], [-1.57, -5.02, 33.04], [2.19, -4.21, 33.04], [1.17, -9.72, 32.67], [5.61, -8.48, 32.74], [-1.25, -10.2, 32.76], [-4.32, -8.02, 32.75], [4.9, -10.22, 32.72], [1.86, -7.97, 32.74], [-3.69, -10.28, 32.37], [-1.79, -8.0, 32.27], [-1.58, -15.04, 32.12], [2.17, -12.33, 32.25], [0.3, -4.53, 31.8], [0.31, -13.63, 31.84], [-2.82, -13.76, 31.73], [-2.83, -4.68, 31.79], [-1.62, -12.39, 31.47], [-4.0, -6.05, 31.29], [2.64, -7.84, 31.05], [4.14, -10.19, 31.03], [4.85, -7.92, 30.5], [1.69, -9.96, 30.39], [-0.96, -7.85, 30.54], [-4.52, -10.39, 30.73], [-4.88, -8.56, 30.53], [-0.87, -9.9, 30.43], [-2.29, -3.94, 30.17], [2.13, -5.04, 30.35], [-0.56, -6.05, 30.56], [0.39, -2.68, 30.3], [0.65, -12.13, 29.95], [0.0, -15.1, 29.73], [-4.36, -6.87, 29.53], [-1.4, -2.16, 29.41], [1.85, -6.72, 29.36], [-1.32, -11.63, 29.82], [-3.2, -11.03, 29.6], [-2.41, -7.5, 29.31], [3.67, -6.64, 28.65], [2.9, -11.05, 28.61], [5.29, -9.41, 28.78], [0.68, -8.19, 29.48], [2.3, -14.28, 28.33], [-1.62, -12.62, 28.28], [-1.46, -5.44, 28.62], [1.6, -3.71, 28.47], [-1.07, -14.41, 28.37], [2.22, -12.65, 29.15], [0.69, -5.82, 28.06], [-0.73, -3.3, 27.97], [-4.54, -7.87, 27.85], [-2.82, -9.33, 28.22], [-5.8, -9.24, 27.52], [-4.52, -10.62, 27.41]], "largest_force_eV_per_A": 0.04}, "notes_on_the_results": {"warnings": ["Gd₃Ga₅O₁₂'s bare levels, and so the dipole, are those of its partly filled plane, and may be far from a real surface's. So may the line-up, where the crystals hardly bond.", "The joined cell has rearranged, moving an atom of O in Gd₃Ga₅O₁₂ by 1.2 Å, and another search could end elsewhere."]}, "run_times": ["structure search with the learned potential PET-MAD and D3 (305 atoms): 1,460 s on 16 vCPUs (AMD EPYC).", "r²SCAN+rVV10 potentials and edges of a bulk crystal in our DFT code (5 atoms): 6 s on 16 vCPUs (AMD EPYC).", "HSE06 band edges of a bulk crystal in our DFT code (5 atoms): 17 s on 16 vCPUs (Intel Xeon).", "r²SCAN+rVV10 potentials and edges of a bulk crystal in our DFT code (80 atoms): 51 s on 16 vCPUs (Intel Xeon).", "HSE06 band edges of a bulk crystal in our DFT code (80 atoms): 494 s on 60 vCPUs (AMD EPYC).", "r²SCAN+rVV10 relaxation of a slab in our DFT code, 2 runs (305 atoms): 7,863 to 8,730 s each on 60 vCPUs (Intel Xeon).", "r²SCAN+rVV10 single point of a slab in our DFT code (305 atoms): 2,813 s on 60 vCPUs (Intel Xeon).", "r²SCAN+rVV10 relaxation of a slab in our DFT code (105 atoms): 73 s on 16 vCPUs (AMD EPYC).", "r²SCAN+rVV10 single point of a slab in our DFT code (105 atoms): 58 s on 16 vCPUs (Intel Xeon).", "r²SCAN+rVV10 relaxation of a slab in our DFT code (200 atoms): 3,325 s on 16 vCPUs (Intel Xeon).", "r²SCAN+rVV10 single point of a slab in our DFT code (200 atoms): 1,302 s on 16 vCPUs (Intel Xeon)."]}